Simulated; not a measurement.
{"film": "amorphous In–Zn oxide (In:Zn = 1:2)", "defect": "an added N₂ molecule", "series": "N₂ molecules in amorphous In–Zn oxide (In:Zn = 1:2), from site to site", "method": "Plane-wave PAW DFT in our DFT code, at the one k-point (¼, ¼, ¼) and at the film's own fixed lattice. r²SCAN found the structures, with the middle of a smooth cutoff at 330 eV in the searches and then at 540 eV. HSE06, DD-PBE0 and HISS are single points at those structures, at 510 eV. DD-PBE0 has 1/ε∞ = 0.249 of exact exchange, by the film's calculated ε∞, and HISS is a double range-separated hybrid. An even number of electrons was relaxed without spin, and then tested for a lower magnetic state in r²SCAN, but not in the hybrids. \"HSE06, relaxed\" is no single point, but has each structure converged again in HSE06. At each charge DFT relaxed starting structures about the site. Where a first round of those gave a form of the wanted sort, with an even number of electrons, a learned potential proposed more. The lowest form of that sort was taken, which needn't be the lowest in the cell. Where hops were searched, it then settled, step by step, into any lower minimum that it reaches with its charge kept, either over less than 0.2 eV or, if that minimum is no hop away, by a way no higher than its lowest hop. The film wasn't annealed about it. Only whole, neutral N₂ was searched. The first starts lay within about 3.5 Å of the chosen O, and were followed wherever they relaxed to. No dispersion correction was added, which would lower a molecule's energy in the film. Its turning and rattling are treated as harmonic vibrations, which is crude in a wide void. A formation energy counts from the free molecule at rest. The edges are from a 2×2×2 mesh through Γ. Electrons that spread over more than a quarter of the atoms are the band's, and give no value. Atoms' charges and spins, lengths and harmonic wavenumbers are r²SCAN's, the last with all but the defect's own atoms held. A free energy adds the ideal gases, those atoms' modes and an O₂'s spin states, less the chosen O's three modes for each O of the film that those atoms include or replace, and no other change in the film's vibrations or edges. To see whether the glass itself had relaxed, each of r²SCAN's forms was undone and relaxed, which can miss a gain. A form one hop away wasn't, and may include one. It's the end of a hop that was recorded, and others may end lower. In, Ga and Zn count as bonded to O, F or N within 2.65, 2.35 and 2.5 Å, and to Cl within 0.35 more. Two anions are bonded within 2.1 Å, or 2.3 with Cl. A metal's count of O leaves out an added O₂. Its bond to O is broken or made if it passes that length by 0.15 Å on both sides. Coordinates are in Å from the middle of the defect's anions, or from the O that has most of a lone hole, as are a form's distances to the chosen site and to other forms. The film's change leaves out any atom that is added or taken out, with its bonds.", "film's_making": "The film is modelled by 7 cubic, periodic and stoichiometric cells of 156 atoms, with no surface and no hydrogen of their own. A learned potential cooled each from a melt, at 10 K/ps from 1,900 to 700 K, at no pressure. 1 more of this film's cells was dropped for beginning to crystallise. r²SCAN relaxed the cells to zero pressure, though a cube keeps a shear stress of about 1 GPa, and aged them: it put a vacancy (neutral, and +2) or a proton at each O, or a hydride beside each metal atom, relaxed, undid that and relaxed again, and kept any form that was over 0.04 eV lower with no O–O or metal–metal bond. A wider search can still find lower ones. A sputtered or ALD film isn't made so, and its structure may differ.", "known_errors": "At 30 sites of ten such defects in three compositions, r²SCAN's search was repeated with up to twice the starts and other random shakes. Of their 55 forms, 51 kept their energy within 0.05 eV. The other four differed by 0.3 to 0.5 eV (20 to 35% of r²SCAN's mean gap), two each way, so a search can miss a lower form. In cells four times as large, relaxed again in r²SCAN at the lower cutoff and with no new search, 55 formation energies moved by 0.13 eV, and 39 levels by 0.12 (root mean squares; both about 9% of that gap). Those of charged added O, of two holes and of two trapped electrons moved by up to 0.5. At the same structures, 16 r²SCAN levels differed in VASP by 0.04 eV, and 47 formation energies by 0.08 (root mean squares; 3 and 6% of that gap).", "lab_check": "No energy or level of this defect in an amorphous film was compared with a measurement, so those and their trends with composition are unchecked.", "cell": {"atoms": "In24 Zn48 O84", "side_Å": 12.61, "film's_density_g/cm³": 6.17}, "site": "cell 6, site 150, an O that was chosen beside its cell's widest void", "cell's_gap_eV": {"r²SCAN": 1.11, "HSE06": 2.24, "DD-PBE0": 2.92, "HISS": 3.13, "HSE06, relaxed": 2.27}, "charges": [{"charge": "0", "starting_structures": "27", "it_is": "an N₂ molecule", "bonds": ["N–N at 1.096 Å"], "its_anions": [{"atom": "N", "its_metals_(and_how_many_O_each_has)": "none", "Bader_charge_e": -0.08}, {"atom": "N", "its_metals_(and_how_many_O_each_has)": "none", "Bader_charge_e": -0.02}], "from_the_chosen_site_Å": 2.75, "film's_change": {"furthest_move": "O by 0.16 Å"}, "atoms_within_3.5_Å_xyz": "N -0.28 -0.16 0.44; N 0.28 0.16 -0.44; O 2.41 0.69 0.70; O -1.98 1.51 -1.25; O -2.19 -1.22 -1.35; Zn -1.29 0.17 -2.57; In -2.97 0.07 0.18; O -0.18 2.67 1.38; Zn 1.63 2.54 0.67; O 2.05 -2.00 -1.23; O -0.32 -3.01 0.87; Zn 1.56 -2.72 0.46; Zn -0.82 2.97 -0.73; Zn 3.12 -0.53 -0.78; Zn -1.12 -2.02 2.40; O 0.40 -0.42 -3.31; O 0.13 -0.79 3.29; In 2.12 -0.30 2.66", "its_own_atoms'_wavenumbers_cm⁻¹": [2362, 258, 228, 160, 143, 91], "formation_energy_eV": {"r²SCAN": 0.73, "HSE06": 1.12, "DD-PBE0": 1.1, "HISS": 1.0, "HSE06, relaxed": 1.12}, "to_add_for_a_free_energy_eV": {"against": "1 bar of N₂", "100 °C": 0.58}}], "note_on_the_runs": "A run of rough relaxations has up to four, with the time of all and the steps of the longest.", "run_times": ["rough r²SCAN relaxations of a search, in our DFT code, 9 runs (156 to 158 atoms): 46 to 769 s each on 4 vCPUs (AMD EPYC).", "relaxations with a learned potential, and not DFT (158 atoms): 8 s on one shared H100.", "r²SCAN relaxation and single point, in our DFT code (158 atoms): 225 s on 8 vCPUs (Intel Xeon).", "single points in HSE06, DD-PBE0, HISS, with the search for lower states, in our DFT code (158 atoms): 50 s on one H100.", "HSE06 relaxation and single point, in our DFT code (158 atoms): 25 s on one H100.", "r²SCAN force constants by finite differences, in our DFT code, 2 runs (156 to 158 atoms): 301 to 316 s each on 8 vCPUs (AMD EPYC, Intel Xeon).", "the molecule N₂ in each method, with its modes, in our DFT code (2 atoms): 270 s on 8 vCPUs (AMD EPYC).", "r²SCAN relaxation and single point, in our DFT code (156 atoms): 10 s on one H200.", "single points in HSE06, DD-PBE0, HISS, with the search for lower states, in our DFT code (156 atoms): 33 s on one H200.", "HSE06 relaxation and single point, in our DFT code (156 atoms): 28 s on one H200.", "single points in r²SCAN, HSE06, DD-PBE0, HISS, with the search for lower states, in our DFT code (156 atoms): 98 s on one H200.", "single points in HSE06, with the search for lower states, in our DFT code (156 atoms): 31 s on one H200."]}